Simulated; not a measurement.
{"series": "Pairs of Sn on a site of C with a defect between the sites in diamond, at the charge -1", "what_changes": "the partner", "about": "These values are gathered from the members' own records, and the series may have further members that aren't given here. A pair of members is compared in the methods that have both. The methods disagree on it if two put it in opposite orders, each by more than any stated margin, and it's otherwise too close to tell if one is within that margin. Signs are counted likewise. A percentage is null where the mean size is within the margin. Agreement between methods doesn't show that they're right.", "quantities": [{"quantity": "the relaxation volume with the Fermi level tied to the valence band's edge, in Å³", "methods_and_checks": ["Plane-wave PAW DFT, from supercells' stresses, with each method on its own lattice. Against measurements, and as a share of their mean size, HSE06 missed the volumes of 12 dopants in Si, Ge, GaAs and diamond by 20% on average, the pressure shifts of 16 levels in Si, Ge, GaAs and InP by 19%, and the traceless dipoles of 6 defects in Si and diamond by 26%, with every clear sign right. Most of those levels' shifts are largely the band's own. No other host was checked, and so no oxide or nitride."], "members": [{"member": "an interstitial C", "HSE06": 28.3, "DD-r²SCAN": 28.6, "r²SCAN": 29.1}, {"member": "an interstitial H", "note": "In the search this pair lay above its separated parts at every Fermi level, so it isn't bound, and would last only while they can't move.", "HSE06": 21.5, "DD-r²SCAN": 21.8, "r²SCAN": 22.3}], "agreement": {"margin": 0.7, "all methods": {"on_each_member's_sign": {"agree": 2, "disagree": 0}, "on_each_pair's_order": {"agree": 1, "disagree": 0}}, "DD-r²SCAN against HSE06": {"on_each_member's_sign": {"agree": 2, "disagree": 0}, "on_each_pair's_order": {"agree": 1, "disagree": 0}, "mean_difference": 0.3, "mean_absolute_difference_as_percent_of_the_mean_size": 1.2, "mean_absolute_difference_in_changes_between_members_as_percent_of_their_mean_size": 0.0}, "r²SCAN against HSE06": {"on_each_member's_sign": {"agree": 2, "disagree": 0}, "on_each_pair's_order": {"agree": 1, "disagree": 0}, "mean_difference": 0.8, "mean_absolute_difference_as_percent_of_the_mean_size": 3.2, "mean_absolute_difference_in_changes_between_members_as_percent_of_their_mean_size": 0.0}}}]}